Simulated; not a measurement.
{"series": "Adsorption of the compounds MH3 on a free monolayer of MoS₂", "what_changes": "the central atom M", "about": "These values are gathered from the members' own records, and the series may have further members that aren't given here. A pair of members is compared in the methods that have both. The methods disagree on it if two put it in opposite orders, each by more than any stated margin, and it's otherwise too close to tell if one is within that margin. Signs are counted likewise. A percentage is null where the mean size is within the margin. Agreement between methods doesn't show that they're right.", "quantities": [{"quantity": "adsorption energy, in eV", "methods_and_checks": ["Plane-wave PAW DFT, with one adsorbate in a periodic slab's cell. A learned potential proposed the poses, r²SCAN+rVV10 relaxed the best, and the other functionals took its lowest structure, which they relaxed again on metals and left as it was elsewhere, so another form may be lower in them. Each value is for the lowest structure found in which the adsorbate stays whole, counted from the clean slab and the free adsorbate, and is negative for binding. A member that reacted in every start, or in effect in its lowest structure, is missing. Reactions weren't searched for and no barrier was calculated, so a member with no remark on a lower product may be only metastable too. Members can also differ in their cell, as each one's coverage shows, and unlike surfaces in their slab's thickness and in how fully they're ended."], "members": [{"member": "BH3", "note": "0.7 per nm²; B bonded to the surface's S at 1.95 Å; counted from the monomer, though its vapour can be largely dimers; its class is unchecked against measurements", "r²SCAN+rVV10": -0.8, "rev-vdW-DF2": -0.78, "RPBE-D3": -0.82, "HSE06-D3": -0.9, "ωB97M-V": -0.65}, {"member": "PH3", "note": "0.7 per nm²; no bond to the surface; its class is unchecked against measurements", "r²SCAN+rVV10": -0.18, "rev-vdW-DF2": -0.19, "RPBE-D3": -0.2, "HSE06-D3": -0.29, "ωB97M-V": -0.22}, {"member": "AsH3", "note": "0.7 per nm²; no bond to the surface; its class is unchecked against measurements", "r²SCAN+rVV10": -0.19, "rev-vdW-DF2": -0.19, "RPBE-D3": -0.23, "HSE06-D3": -0.33, "ωB97M-V": -0.23}], "agreement": {"margin": 0.05, "all methods": {"on_each_member's_sign": {"agree": 3, "disagree": 0}, "on_each_pair's_order": {"agree": 2, "disagree": 0, "too_close_to_tell": 1}}, "rev-vdW-DF2 against r²SCAN+rVV10": {"on_each_member's_sign": {"agree": 3, "disagree": 0}, "on_each_pair's_order": {"agree": 2, "disagree": 0, "too_close_to_tell": 1}, "mean_difference": 0.00333, "mean_absolute_difference_as_percent_of_the_mean_size": 2.6, "mean_absolute_difference_in_changes_between_members_as_percent_of_their_mean_size": 4.8}, "RPBE-D3 against r²SCAN+rVV10": {"on_each_member's_sign": {"agree": 3, "disagree": 0}, "on_each_pair's_order": {"agree": 2, "disagree": 0, "too_close_to_tell": 1}, "mean_difference": -0.0267, "mean_absolute_difference_as_percent_of_the_mean_size": 6.8, "mean_absolute_difference_in_changes_between_members_as_percent_of_their_mean_size": 3.2}, "HSE06-D3 against r²SCAN+rVV10": {"on_each_member's_sign": {"agree": 3, "disagree": 0}, "on_each_pair's_order": {"agree": 2, "disagree": 0, "too_close_to_tell": 1}, "mean_difference": -0.117, "mean_absolute_difference_as_percent_of_the_mean_size": 29.9, "mean_absolute_difference_in_changes_between_members_as_percent_of_their_mean_size": 6.5}, "ωB97M-V against r²SCAN+rVV10": {"on_each_member's_sign": {"agree": 3, "disagree": 0}, "on_each_pair's_order": {"agree": 2, "disagree": 0, "too_close_to_tell": 1}, "mean_difference": 0.0233, "mean_absolute_difference_as_percent_of_the_mean_size": 19.7, "mean_absolute_difference_in_changes_between_members_as_percent_of_their_mean_size": 30.6}}}]}